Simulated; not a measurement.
{"subject": "Segregation of Re to the Σ5 (210)[001] symmetric tilt boundary of Mo (bcc)", "series": ["Guests at the Σ5 (210)[001] symmetric tilt boundary of Mo (bcc), in which the guest changes", "Re at the grain boundaries of Mo (bcc), in which the boundary changes", "Re at the Σ5 (210)[001] symmetric tilt boundary of bcc metals, in which the host changes"], "method": "Plane-wave PAW r²SCAN, at a cutoff of 450 eV, with no spin–orbit coupling, zero-point energy or entropy. The periodic cell has 146 sites and one guest for every 0.89 nm² of the boundary, 7.0 Å from its images. Its size is fixed, and its second boundary, whose atoms are held, is 13.1 Å away. The learned potential PET-MAD proposed forms at the boundary from 38 starts. r²SCAN relaxed 11 of those forms, mostly the likeliest to be lowest. The perfect crystal, in a cell of 128 sites, was searched likewise. The starts had the guest both on sites and in holes, and an atom that it replaces goes to the perfect crystal. A guest beside a vacancy wasn't tried, and a large one may lie lower there. Relaxations ran to 0.015 eV/Å, looser than the program's default, on 4 k-points with a Gaussian smearing of 0.25 eV. Each energy is a single point on 24 k-points, at a smearing of 0.15 eV, with a search for lower electronic states, extrapolated to no smearing. In those the program solves a few k-points and interpolates to the rest, which isn't its default, and the search's trials take a coarser mesh. The other cells' meshes are about as dense. The other methods are such single points on r²SCAN's lowest structures, scaled to their own volume of Mo: PBEsol (330 eV, lengths × 0.9932) and RPBE (330 eV, lengths × 1.008). Neighbours are an element's atoms up to 1.25 times as far as its nearest. A segregation energy is a form's energy less that of the guest's lowest form in the perfect crystal, so a negative one means that the boundary binds it. Whether the guest would dissolve or precipitate isn't tested.", "known_errors": "In our tests on 14 cases in metals, twice the area moved the lowest segregation energy by 0.04 eV on average (6% of the mean size, and at most 0.20 eV), and the change in the work of separation by 0.05 eV on average (5% of the mean size, and at most 0.39 eV). Harder searches on other potentials found a form over 0.05 eV lower, in the bulk or at the boundary, in none of 40 random cases, and on the faces in 1 of 40.", "lab_check": "This sort missed its lab check, of segregation energies in metals. Differences between guests' enthalpies in one metal were off by 0.43 eV, or 139% of their measured size. The median of three of our higher-energy boundaries stood for a polycrystal. Ours is the lowest site's energy at 0 K, while a measurement is made hot, and averages over many sites.", "clean_boundary": {"method": "r²SCAN", "crystal": "bcc", "sigma": 5, "disorientation_deg": 36.87, "energy_J_m2": 2.16, "excess_volume_A": 0.24, "work_of_separation_J_m2": 4.6, "roomiest_hole_radius_A": 2.07, "roomiest_hole_radius_in_the_bulk_A": 1.76, "repeat_in_coincidence_cells": 4, "found_by": "A search of 8,089 trials on interatomic potentials, ranked by the learned PET-MAD, varied the grains' slide, the boundary's number of atoms and its repeat, at the crystal's composition. r²SCAN relaxed the lowest candidates, and this is the lowest of those that ended soundly, or the simplest that ties with it. Another form lies within 3% of its energy."}, "in_the_perfect_crystal": [{"form": "in place of Mo", "r²SCAN": {"site_without_the_guest": {"neighbours": "14 Mo at a mean 2.91 Å", "Voronoi_volume_A3": 15.6}, "guest_to_neighbours_A": {"Mo": [2.72, 2.72, 2.72, 2.73, 2.73, 2.73, 2.73, 2.73, 3.14, 3.14, 3.14, 3.14, 3.14, 3.14]}, "guest_Voronoi_volume_A3": 15.6, "largest_move_of_the_host_A": 0.01, "guest_Bader_charge_e": -0.83}}], "at_the_boundary": [{"form": "in place of Mo, 1.1 Å from the plane", "such_places_per_nm2": 2.25, "r²SCAN": {"site_without_the_guest": {"neighbours": "12 Mo at a mean 2.85 Å", "Voronoi_volume_A3": 15.7}, "guest_to_neighbours_A": {"Mo": [2.59, 2.64, 2.64, 2.65, 2.69, 2.7, 2.87, 2.92, 3.04, 3.1, 3.11, 3.17]}, "guest_Voronoi_volume_A3": 15.5, "largest_move_of_the_host_A": 0.08, "guest_Bader_charge_e": -0.84, "segregation_energy_eV": -0.31}}, {"form": "in place of Mo, 0.3 Å from the plane", "such_places_per_nm2": 2.25, "r²SCAN": {"site_without_the_guest": {"neighbours": "9 Mo at a mean 2.73 Å", "Voronoi_volume_A3": 15.8}, "guest_to_neighbours_A": {"Mo": [2.51, 2.54, 2.58, 2.65, 2.71, 2.72, 2.76, 2.92, 2.95]}, "guest_Voronoi_volume_A3": 15.5, "largest_move_of_the_host_A": 0.12, "guest_Bader_charge_e": -0.77, "segregation_energy_eV": -0.29}}, {"form": "in place of Mo, 1.0 Å from the plane", "such_places_per_nm2": 2.25, "r²SCAN": {"site_without_the_guest": {"neighbours": "12 Mo at a mean 2.86 Å", "Voronoi_volume_A3": 15.8}, "guest_to_neighbours_A": {"Mo": [2.58, 2.63, 2.63, 2.64, 2.67, 2.76, 2.84, 3.01, 3.04, 3.09, 3.12, 3.15]}, "guest_Voronoi_volume_A3": 15.6, "largest_move_of_the_host_A": 0.07, "guest_Bader_charge_e": -0.82, "segregation_energy_eV": -0.29}}, {"form": "in place of Mo, on the plane", "such_places_per_nm2": 2.25, "r²SCAN": {"site_without_the_guest": {"neighbours": "9 Mo at a mean 2.75 Å", "Voronoi_volume_A3": 16.4}, "guest_off_that_site_A": 0.47, "guest_to_neighbours_A": {"Mo": [2.52, 2.53, 2.58, 2.67, 2.69, 2.72, 2.76, 2.92, 2.95]}, "guest_Voronoi_volume_A3": 15.5, "largest_move_of_the_host_A": 0.52, "guest_Bader_charge_e": -0.77, "segregation_energy_eV": -0.27}}, {"form": "in place of Mo, 1.0 Å from the plane", "such_places_per_nm2": 2.25, "r²SCAN": {"site_without_the_guest": {"neighbours": "10 Mo at a mean 2.80 Å", "Voronoi_volume_A3": 15.8}, "guest_to_neighbours_A": {"Mo": [2.58, 2.63, 2.65, 2.65, 2.68, 2.71, 2.85, 2.95, 3.03, 3.09, 3.13, 3.16]}, "guest_Voronoi_volume_A3": 15.5, "largest_move_of_the_host_A": 0.68, "guest_Bader_charge_e": -0.84, "segregation_energy_eV": -0.27}}, {"form": "in place of Mo, 2.5 Å from the plane (the tightest site)", "such_places_per_nm2": 2.25, "r²SCAN": {"site_without_the_guest": {"neighbours": "13 Mo at a mean 2.85 Å", "Voronoi_volume_A3": 15.2}, "guest_to_neighbours_A": {"Mo": [2.61, 2.61, 2.65, 2.65, 2.7, 2.71, 2.81, 2.81, 3.03, 3.05, 3.09, 3.11, 3.16]}, "guest_Voronoi_volume_A3": 15.1, "largest_move_of_the_host_A": 0.06, "guest_Bader_charge_e": -0.8, "segregation_energy_eV": -0.27}}, {"form": "in place of Mo, 1.4 Å from the plane (the roomiest site)", "such_places_per_nm2": 2.25, "r²SCAN": {"site_without_the_guest": {"neighbours": "15 Mo at a mean 3.06 Å", "Voronoi_volume_A3": 18.1}, "guest_to_neighbours_A": {"Mo": [2.7, 2.75, 2.79, 2.8, 2.81, 2.81, 2.86, 3.07, 3.14, 3.26, 3.28, 3.28, 3.31, 3.32]}, "guest_Voronoi_volume_A3": 17.6, "largest_move_of_the_host_A": 0.37, "guest_Bader_charge_e": -0.7, "segregation_energy_eV": 0.07}}], "lowest_form": {"segregation_energy_eV": {"r²SCAN": -0.31, "PBEsol": -0.3, "RPBE": -0.29}, "agreement": "The methods agree on the sign. In r²SCAN, PBEsol and RPBE the boundary binds the guest. They span 0.02 eV, or 6% of the largest."}, "cohesion": {"method": "The cell is parted at the weakest cut that was found for the clean boundary (others may be as weak) by 13 Å of vacuum, with a dipole correction, and relaxed. The change in the work of separation is the guest's energy on the faces less that in its lowest form at the boundary (Rice and Wang's measure), so a positive one strengthens it and a negative one embrittles it. This is ideal brittle parting, with no plasticity, and it matters only as far as the guest gathers there. r²SCAN relaxed 8 of the potential's forms on the faces. Some places that would also draw an added Mo atom out of the perfect crystal aren't counted for an added guest.", "lab_check": "This sort passed its lab check, of the sign of a guest's effect on cohesion in metals. Most of those measurements are loose, and the size of the change is unchecked.", "with_the_guest_in_its_lowest_form_on_or_just_under_either_face": {"form": "in place of Mo, 1.9 Å beneath the outermost plane of a face", "r²SCAN": {"site_without_the_guest": {"neighbours": "12 Mo at a mean 2.89 Å", "Voronoi_volume_A3": 18.6}, "guest_to_neighbours_A": {"Mo": [2.54, 2.66, 2.69, 2.72, 2.73, 2.74, 2.79, 3.08, 3.09, 3.13, 3.14, 3.16]}, "guest_Voronoi_volume_A3": 18.0, "largest_move_of_the_host_A": 0.08, "guest_Bader_charge_e": -0.71, "change_in_work_function_eV": 0.0, "segregation_energy_eV": -0.11}, "change_in_work_of_separation_eV_per_guest": {"r²SCAN": 0.19, "PBEsol": 0.19, "RPBE": 0.17}, "at_this_coverage": {"r²SCAN": {"J_m2": 0.03, "percent_of_the_clean_work": 0.7}}, "agreement": "The methods agree on the sign. In r²SCAN, PBEsol and RPBE it raises the work of separation of the boundary. They span 0.02 eV, or 11% of the largest."}, "with_the_guest_left_where_that_cut_finds_it": {"form": "in place of Mo, 0.7 Å beneath the outermost plane of a face, though open to the vacuum", "r²SCAN": {"site_without_the_guest": {"neighbours": "10 Mo at a mean 2.83 Å"}, "guest_to_neighbours_A": {"Mo": [2.53, 2.61, 2.61, 2.63, 2.67, 2.68, 3.03, 3.03, 3.09, 3.09]}, "largest_move_of_the_host_A": 0.05, "guest_Bader_charge_e": -0.65, "change_in_work_function_eV": -0.01, "segregation_energy_eV": 0.0}, "change_in_work_of_separation_eV_per_guest": {"r²SCAN": 0.3, "PBEsol": 0.3, "RPBE": 0.27}, "at_this_coverage": {"r²SCAN": {"J_m2": 0.05, "percent_of_the_clean_work": 1.2}}, "agreement": "The methods agree on the sign. In r²SCAN, PBEsol and RPBE it raises the work of this parting, which isn't the easiest. They span 0.03 eV, or 10% of the largest."}}, "structure": {"about": "The lowest form at the boundary, relaxed in r²SCAN, in Å, from the guest outwards. The boundary is normal to z.", "cell": [[12.603, 0.0, 0.0], [0.0, 7.045, 0.0], [0.0, 0.0, 26.192]], "atoms": "Re 0.00 0.00 0.00; Mo 1.55 0.07 2.07; Mo -1.61 0.04 2.08; Mo -1.56 0.69 -2.02; Mo 1.56 0.69 -2.03; Mo 1.59 -2.13 -0.42; Mo -1.59 -2.14 -0.40; Mo -1.20 2.45 0.89; Mo 1.37 2.45 0.78; Mo 0.00 -1.44 -2.67; Mo 3.10 0.04 0.02; Mo -3.11 0.03 0.02; Mo 0.00 2.83 -1.43; Mo -0.02 -2.22 2.44; Mo -0.04 0.70 4.09; Mo -3.15 -1.44 -2.64; Mo 3.15 -1.44 -2.66; Mo 0.00 1.38 -4.14; Mo -3.11 2.81 -1.34; Mo 3.13 2.82 -1.39; Mo 3.08 -2.17 2.49; Mo -3.14 -2.15 2.52; Mo -3.70 2.48 1.15; Mo 1.57 2.80 3.34; Mo -1.66 2.81 3.40; Mo 3.86 2.54 1.07; Mo -1.57 -0.72 -4.79; Mo 1.58 -0.72 -4.80; Mo -1.58 -3.52 -3.39; Mo 1.58 -3.52 -3.41; Mo 4.71 0.70 -1.98; Mo -4.72 0.70 -1.97; Mo 4.72 0.04 2.09; Mo 1.54 -1.44 4.72; Mo -4.76 0.01 2.10; Mo 3.14 0.70 4.10; Mo -1.61 -1.44 4.75; Mo 4.75 -2.18 -0.37; Mo -4.75 -2.21 -0.35; Mo -3.21 0.69 4.12; Mo -3.15 1.39 -4.09; Mo 3.16 1.39 -4.12; Mo 0.00 -2.82 -5.53; Mo 6.28 0.08 0.04; Mo -0.03 -3.52 5.45; Mo 1.54 1.39 6.17; Mo 4.71 2.83 3.51; Mo -1.61 1.39 6.19; Mo -4.76 2.84 3.53; Mo -4.73 -0.71 -4.75; Mo 4.73 -0.71 -4.77; Mo -1.57 2.11 -6.22; Mo 1.58 2.11 -6.23; Mo -4.73 -3.51 -3.35; Mo 4.74 -3.51 -3.37; Mo -6.24 2.45 1.35; Mo 4.69 -1.43 4.78; Mo -0.04 -0.71 6.87; Mo -4.76 -1.43 4.79; Mo -3.15 -2.82 -5.48; Mo 0.00 0.01 -6.93; Mo 3.15 -2.82 -5.50; Mo -6.30 -1.45 -2.60; Mo 6.30 2.80 -1.21; Mo 6.26 -2.12 2.56; Mo 3.11 -3.51 5.48; Mo -3.18 -3.52 5.50; Mo 6.28 0.69 4.14; Mo -3.15 0.01 -6.87; Mo 3.12 -0.71 6.88; Mo 3.15 0.01 -6.90; Mo -6.30 1.39 -4.05; Mo -3.19 -0.72 6.90; Mo 4.69 1.39 6.23; Mo -4.76 1.38 6.25; Mo -4.72 2.12 -6.18; Mo -1.56 -2.13 -7.62; Mo 4.73 2.12 -6.19; Mo 1.58 -2.13 -7.64; Mo 1.54 -2.82 7.56; Mo -1.61 -2.82 7.58; Mo -0.03 2.12 8.28; Mo -6.30 -2.82 -5.45; Mo 0.01 2.84 -8.38; Mo 6.27 -3.52 5.52; Mo 1.54 0.01 8.95; Mo -1.61 0.01 8.98; Mo 3.12 2.12 8.30; Mo -3.18 2.11 8.32; Mo -1.58 0.70 -9.00; Mo -4.72 -2.13 -7.57; Mo 1.59 0.70 -9.01; Mo 4.73 -2.13 -7.59; Mo -6.30 0.01 -6.84; Mo -3.14 2.83 -8.32; Mo 3.16 2.84 -8.34; Mo 6.27 -0.72 6.92; Mo 4.69 -2.82 7.62; Mo -4.76 -2.83 7.64; Mo -0.01 -1.40 -9.76; Mo -0.03 -2.13 9.68; Mo -4.73 0.70 -8.95; Mo 4.69 0.01 9.01; Mo 4.75 0.71 -8.97; Mo -3.17 -1.43 -9.59; Mo -4.76 0.01 9.04; Mo 3.20 -1.42 -9.67; Mo 3.12 -2.13 9.70; Mo -3.19 -2.13 9.73; Mo 6.27 2.11 8.34; Mo -6.30 2.83 -8.30; Mo 1.54 2.83 10.41; Mo -1.61 2.83 10.42; Mo -0.02 0.70 11.06; Mo -0.01 1.33 -11.03; Mo -1.54 -3.47 -10.61; Mo 1.56 -3.43 -10.64; Mo 3.10 0.71 11.08; Mo -3.18 1.36 -11.00; Mo -6.30 -1.44 -9.56; Mo 3.18 1.36 -11.01; Mo -3.17 0.70 11.11; Mo 6.27 -2.13 9.75; Mo 4.70 2.84 10.45; Mo 1.54 -1.44 11.67; Mo -4.76 2.84 10.49; Mo -1.59 -1.43 11.70; Mo -4.70 3.52 -10.53; Mo 4.70 -3.49 -10.57; Mo -2.38 -1.15 -12.04; Mo 0.11 -1.06 -12.33; Mo 2.68 -1.06 -12.17; Mo 4.64 -1.42 11.78; Mo -6.29 1.40 -11.00; Mo -4.86 -1.06 -11.75; Mo 6.26 0.70 11.12; Mo -4.75 -1.40 11.88; Mo 5.18 -1.06 -11.91; Mo -0.05 3.52 12.64; Mo -1.57 1.36 -13.08; Mo 1.54 1.40 -13.09; Mo 3.15 -3.49 12.68; Mo -3.21 -3.47 12.72; Mo -4.74 1.33 -13.05; Mo 4.67 1.36 -13.07; Mo 6.29 -3.43 12.74"}, "run_times": ["relaxations with the learned potential PET-MAD, which propose the guest's sites, 3 runs (128 to 146 atoms): 66 to 107 s each on 16 vCPUs (AMD EPYC).", "r²SCAN relaxation, 20 runs (128 to 146 atoms): 177 to 1,504 s each on 8 vCPUs (AMD EPYC, Intel Xeon).", "r²SCAN single point, with a search for lower electronic states, in the DFT code (128 atoms): 340 s on 16 vCPUs (AMD EPYC).", "r²SCAN single point, with a search for lower electronic states, in the DFT code, 12 runs (128 to 146 atoms): 40 to 71 s each on one H200.", "PBEsol stresses of the perfect crystal, for its lattice, in the DFT code (1 atoms): 5 s on 16 vCPUs (AMD EPYC).", "PBEsol single point, with a search for lower electronic states, in the DFT code (128 atoms): 28 s on one H100.", "PBEsol single point, with a search for lower electronic states, in the DFT code, 6 runs (128 to 146 atoms): 21 to 42 s each on one H200.", "RPBE stresses of the perfect crystal, for its lattice, in the DFT code (1 atoms): 4 s on 16 vCPUs (AMD EPYC).", "RPBE single point, with a search for lower electronic states, in the DFT code, 6 runs (128 to 146 atoms): 20 to 38 s each on one H200.", "RPBE single point, with a search for lower electronic states, in the DFT code (128 atoms): 17 s on one H100.", "r²SCAN relaxation, 10 runs (146 to 147 atoms): 12 to 20 s each on one H200.", "r²SCAN single point, with a search for lower electronic states, in the DFT code (146 atoms): 79 s on one H100."]}